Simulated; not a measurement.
{"formula": "Nb6TeSe2", "space_group": "C2/m", "property": "Bader charges", "method": {"name": "r²SCAN+rVV10, with Bader's analysis of the density", "program": "our DFT code", "known_error": "In our tests on over 100 crystals, our DFT code's and VASP's mean charges of an element differed by 0.01 e in the median, and by about 0.3 e at most, in perchlorates, where our DFT code's match a calculation with all the electrons."}, "notes": ["Sites are numbered by element in the order of the structure's list, and are given only where an element's atoms differ by 0.05 e or more.", "A Bader charge is not an oxidation state: in a salt it's usually smaller, and in an alloy it also counts how the atoms share the space.", "Our own script averages the atoms' charges, and gives any maximum of the density on a bond between two like atoms of a non-metal or metalloid to those atoms.", "Electrons between the atoms, as in an electride, count as an atom's unless the density has a maximum there.", "The values leave out spin–orbit coupling."], "structure": {"cell": {"a": 14.502, "b": 4.826, "c": 10.359, "beta": 90.82}, "sites": [["Nb", "4i", 0.0823, 0, 0.2704], ["Nb", "4i", 0.0837, 0, 0.5761], ["Nb", "4i", 0.2489, 0, 0.4282], ["Nb", "4i", 0.2535, 0, 0.731], ["Nb", "4i", 0.4146, 0, 0.2678], ["Nb", "4i", 0.4173, 0, 0.5702], ["Te", "4i", 0.0876, 0, 0.8747], ["Se", "4i", 0.2467, 0, 0.1578], ["Se", "4i", 0.4195, 0, 0.8403]], "relaxed_in": "r²SCAN+rVV10", "starting_structure": "a guess, made by putting other elements into another crystal's structure, and relaxing or resizing it with learned potentials"}, "values": {"mean_charges_e": {"Nb": 0.44, "Te": -0.69, "Se": -0.98}, "charges_of_unlike_sites_e": {"Nb1": 0.61, "Nb2": 0.25, "Nb3": 0.29, "Nb4": 0.63, "Nb5": 0.58, "Nb6": 0.29}, "mean_basin_volumes_Å3": {"Nb": 16.8, "Te": 30.2, "Se": 25.0}}, "ground_state": {"method": "r²SCAN+rVV10", "program": "our DFT code", "energy_above_hull_meV_per_atom": 8, "magnetic_order": "none"}, "run_times": {"this_property": ["Our DFT code, r²SCAN+rVV10 single point with Bader charges (18 atoms, 240 k-points): 46 s on 16 vCPUs (Intel Xeon)."]}}